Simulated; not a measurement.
{"property": "local vibrational modes of a defect", "host": "β-Si₃N₄", "formula": "Si3N4", "defect": "C on a site of Si paired with a vacancy of Si", "symbol": "C_Si–v_Si", "charge": "-4", "space_group_of_the_host": "P6_3/m", "series": ["Local modes of C on a site of Si paired with another defect, in β-Si₃N₄", "Local modes of C_Si–v_Si in β-Si₃N₄, by charge", "Local modes of C_Si–v_Si(-4) across hosts"], "method": "Every value is calculated by DFT, and not measured, in the plane-wave PAW program VASP 6.6.1, and is in the meta-GGA r²SCAN unless it's under another method's name. The cell has 84 sites, on the lattice of r²SCAN in our DFT code, with one mean-value k-point, a cutoff of 500 eV and the PAW files C_GW_new, N_GW_new and Si. Its charge has a uniform background, and its forces no correction for that. Each run began with a rough one in PBEsol, from neutral atoms, whose mismatch in charge can set off a BRMIX warning there. The form and spin that it starts from were the lowest at this charge in HSE06, in a search of many sites, shapes and spins in our DFT code, on an earlier build, in which this charge is stable for some Fermi levels. That leaves out states whose carrier spreads into the host's bands. Such a search misses a lower form in about 4% of cases. r²SCAN relaxed that start, and moved the light atom (C#1) by ±0.02 Å along three axes. The other force constants began as the perfect supercell's in r²SCAN, with guessed springs for new bonds. Those that a local mode needs were then calculated, by further moves along it, until at least 95% of it lay along calculated moves. That analysis is by our own code. To compare methods, the screened hybrid HSE06 and the GGAs PBEsol and RPBE were each set to relax the defect in that cell, and to move it there along the highest of those modes, up to three (only the highest of a degenerate set), allowing for a small change in their shape. All keep that one lattice. Each method's own would change its values. There is no dispersion term, spin–orbit coupling, temperature or zero-point expansion of the lattice.", "lab_check": "For modes of heavier atoms, r²SCAN passed a check against 45 measured lines in semiconductors, with none in an oxide. It found no mode for one. Its harmonic values of the rest were 2.0% off on average and 9% at worst, and its changes between defects in one host were 8% off, with the right sign in 269 of the 270 that were over 3%. HSE06 was about 2% off, and PBEsol and RPBE 3 to 4% too low. Over both H and heavier atoms, 45 isotope shifts were 4.6% off. Most of the measured lines were read in abstracts, reviews and tables, and no mode in a gap of the host's bands was among them.", "known_error": "In 95 defects in oxides, nitrides and other crystals with wide gaps, a cell of about twice this size changed local modes by 0.5% on average and 2.6% at most, but for one that relaxed otherwise. A 2×2×2 k-mesh changed those of about 120 defects by 0.2% on average and 3% at most. Harder PAW files at 950 eV changed 115 defects' modes by 0.5% on average and 7% at most. Moving every atom changed three defects' by at most 0.2%. A mode near a band's edge can count as local in one cell and not in another, and one can be missed if it's weakly localised, above all in a gap, or if it lies mostly on a displaced neighbour. Under 1,000 cm⁻¹ HSE06's values, which come from its forces, are now and then rough. ", "definitions": "A local mode here lies outside the perfect crystal's phonon bands (over 1% above their top, or in a gap and 2.5% clear of them), and has at least 30% of its kinetic energy on the light atoms and their neighbours. The defect's other atoms may have modes of their own, which are given apart, and only where they were calculated and lie over 2% above the bands. The point group is that of the atoms within about 3 Å of the defect, to 0.05 Å. Modes that it makes degenerate are given as one, at their mean, since the cell's shape and its k-points can split them, and can lower the point group too. Wavenumbers are harmonic unless they're called anharmonic, and are for each element's commonest isotope. Whether a mode shows in infrared absorption or Raman scattering isn't calculated. A light atom's force constants and own wavenumbers are with every other atom held, along its three principal axes, and aren't lines of a spectrum. Its quartiles are those of the wavenumbers among which its kinetic energy along that axis is shared once all atoms move. Inside the host's bands these are rough, since they rest mostly on the perfect crystal's force constants, and are no sharp lines. A small v is a vacancy.", "notes": ["In the search r²SCAN preferred a somewhat different structure, so in r²SCAN this one may be metastable.", "The partly guessed force constants suggest a further mode above the host's bands, on the defect's other atoms. It wasn't calculated, and may be false.", "HSE06 has no value for a mode that may mix strongly with others in that method, or that it found unstable.", "PBEsol has no value for a mode that may mix strongly with others in that method, or that it found unstable."], "structure_in_r²SCAN": {"shape": "One C lies between the sites, with 3 N at 1.25 to 1.50 Å. A 4-fold site of Si is empty, 1.86 Å from the C. A 4-fold site of Si is empty, 1.42 Å from the C. The two empty sites are 3.00 Å apart.", "point_group": "C1", "atoms_Å": {"C#1": "0.000 0.000 0.000", "N#2": "-1.069 0.571 -0.298", "N#3": "0.331 -1.413 -0.336", "N#4": "0.983 0.532 1.001", "Si#5": "0.992 -2.043 -1.857", "Si#6": "0.306 1.283 2.442"}, "largest_force_left_eV/Å": 0.004}, "electrons_in_r²SCAN": {"net_spin_μB": 0, "least_gap_within_one_spin_at_the_k_point_eV": 3.46, "energies_of_other_net_spins_above_it_unrelaxed_eV": {"2 μB": 3.16}}, "top_of_the_host's_phonon_bands_in_r²SCAN": "1121 cm⁻¹, from the force constants of a perfect cell of 168 sites. Those lack the long-range field of the longest longitudinal optical waves, which may lie higher, or in a gap. Without that field a gap among the optical bands can also close, and a mode in it then isn't listed.", "local_modes": [{"r²SCAN_wavenumber_cm⁻¹": 1688, "degeneracy": 1, "lies": "51% above the host's phonon bands", "motion": "It mainly stretches N#2–C#1.", "shares_of_its_kinetic_energy": {"N#2": 0.51, "C#1": 0.47}, "moves_for_a_longest_of_1": {"C#1": "0.84 -0.49 0.24", "N#2": "-0.82 0.47 -0.21", "N#3": "0.01 -0.05 -0.03", "N#4": "0.02 0.04 0.05"}, "changes_of_bonds_with_those_moves": {"C#1–N#2": 1.97, "C#1–N#3": -0.54, "C#1–N#4": -0.48}, "direction_of_C#1's_move": "76° from the c axis", "isotopes_in_r²SCAN": [{"change": "¹³C in place of ¹²C at C#1", "wavenumber_cm⁻¹": 1657, "shift_cm⁻¹": -30.4}, {"change": "¹⁵N in place of ¹⁴N at N#2", "wavenumber_cm⁻¹": 1659, "shift_cm⁻¹": -28.6}], "by_method_cm⁻¹": {"r²SCAN": 1688, "HSE06": 1717, "PBEsol": 1677, "RPBE": 1677}, "methods'_range_as_%_of_their_mean": 2.4}, {"r²SCAN_wavenumber_cm⁻¹": 759, "degeneracy": 1, "lies": "in the gap between the host's phonon bands, from 735 to 854 cm⁻¹, but so near them that the longest longitudinal optical waves, which the cell lacks, may reach it", "shares_of_its_kinetic_energy": {"C#1": 0.37, "N#3": 0.11, "Si#6": 0.09, "Si#5": 0.08, "N#4": 0.06, "N#2": 0.05}, "moves_for_a_longest_of_1": {"C#1": "0.37 0.84 0.41", "N#2": "-0.11 -0.28 -0.16", "N#3": "-0.32 -0.08 0.37", "N#4": "-0.06 -0.10 0.35", "Si#5": "0.14 -0.08 -0.26", "Si#6": "0.11 -0.14 -0.28"}, "changes_of_bonds_with_those_moves": {"C#1–N#3": 0.72, "C#1–N#4": -0.65}, "direction_of_C#1's_move": "66° from the c axis", "isotopes_in_r²SCAN": [{"change": "¹³C in place of ¹²C at C#1", "no_value": "It then mixes with other modes, or no longer counts as local."}], "by_method_cm⁻¹": {"r²SCAN": 759, "RPBE": 761}, "methods'_range_as_%_of_their_mean": 0.2}], "light_atoms_in_r²SCAN": [{"atom": "C#1", "neighbours_Å": {"N#2": 1.247, "N#3": 1.489, "N#4": 1.5}, "principal_axes": [{"axis": "-0.84 0.50 -0.22", "force_constant_eV/Å²": 73.5, "own_wavenumber_cm⁻¹": 1291, "quartiles_cm⁻¹": [850, 1050, 1690]}, {"axis": "0.17 0.61 0.77", "force_constant_eV/Å²": 22.8, "own_wavenumber_cm⁻¹": 719, "quartiles_cm⁻¹": [580, 760, 760]}, {"axis": "0.52 0.61 -0.60", "force_constant_eV/Å²": 16.1, "own_wavenumber_cm⁻¹": 604, "quartiles_cm⁻¹": [490, 630, 650]}]}], "bonds_by_method_Å": {"C#1–N#2": {"r²SCAN": 1.247, "HSE06": 1.246, "PBEsol": 1.255, "RPBE": 1.254}}, "host_crystal": {"primitive_cell_Å": ["0.0000 0.0000 -2.9061", "3.8027 -6.5865 0.0000", "-7.6055 0.0000 0.0000"], "supercell_matrices": {"84 sites": [[2, 1, 0], [2, -1, -1], [-2, 0, -1]]}}, "run_times": ["r²SCAN relaxation, force constants and local modes, in VASP, in the small cell (83 atoms): 2,416 s on 16 vCPUs (AMD EPYC).", "HSE06 relaxation and displacements, in VASP, in the small cell (83 atoms): 1,183 s on 16 vCPUs (AMD EPYC).", "PBEsol relaxation and displacements, in VASP, in the small cell (83 atoms): 456 s on 16 vCPUs (AMD EPYC).", "RPBE relaxation and displacements, in VASP, in the small cell (83 atoms): 299 s on 16 vCPUs (AMD EPYC).", "r²SCAN single point at another spin, in VASP, in the small cell (83 atoms): 66 s on 16 vCPUs (AMD EPYC)."]}